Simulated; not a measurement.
{"formula": "La11Ag4Al9", "space_group": "Cmmm", "property": "plasma frequency and Fermi velocity", "method": {"name": "r²SCAN", "program": "The DFT code and BoltzTraP2 26.3.1", "known_error": "In our tests on 28 metals, its plasma frequencies missed the measured ones by 13% in the median and were mostly too high, most of all in the magnets Fe and FeSn, at 1.7 and 2.6 times the measured."}, "notes": ["BoltzTraP2 interpolated the bands from 414 irreducible k-points. The sums over the Fermi surface are at 300 K, without spin–orbit coupling. The plasma frequency is Drude's, unscreened. All electrons are taken to have one mean free path λ, which isn't calculated. Correlations that make electrons heavier are left out."], "values": {"plasma_frequency_eV": 2.22, "rms_fermi_velocity_1e5_m_per_s": 3.0, "resistivity_times_mean_free_path_1e-16_ohm_m2": 32.1, "lowest_plasma_frequency_eV": 1.63, "highest_plasma_frequency_eV": 2.99, "resistivity_times_mean_free_path_along_best_axis_1e-16_ohm_m2": 18.0, "resistivity_times_mean_free_path_along_worst_axis_1e-16_ohm_m2": 59.8}, "structure": {"cell": {"a": 14.794, "b": 22.253, "c": 3.893}, "sites": [["La", "2a", 0, 0, 0], ["La", "4g", 0.3011, 0, 0], ["La", "4i", 0, 0.1601, 0], ["La", "4i", 0, 0.3677, 0], ["La", "8p", 0.2282, 0.1799, 0], ["Ag", "8q", 0.1573, 0.3968, 0.5], ["Al", "2c", 0.5, 0, 0.5], ["Al", "8q", 0.0977, 0.2682, 0.5], ["Al", "8q", 0.1491, 0.0694, 0.5]], "relaxed_in": "r²SCAN", "starting_structure": "a guess, made by putting other elements into a known structure and scaling its cell"}, "ground_state": {"method": "r²SCAN", "program": "dft", "energy_above_hull_meV_per_atom": 71, "magnetic_order": "none"}, "notes_on_the_results": {"notes": ["The plasma frequency is 2.99 eV along c, 1.77 along a and 1.63 along b, with a root mean square of 2.22. On their own k-mesh, these sums have 0.56 states per eV and atom at the Fermi level.", "The resistivity times λ is 18.0 × 10⁻¹⁶ Ω m² along c, 47.1 along a and 59.8 along b, with a harmonic mean of 32.1."]}, "run_times": {"this_property": ["r²SCAN single point with band energies, 7 runs (24 atoms, 90 k-points): from 27 s (bands at 72 k-points) to 2.0 min (bands at 320 k-points) on 16 vCPUs, summing to 7.0 min.", "BoltzTraP2, band interpolation and Boltzmann transport, 4 runs (24 atoms, 16 bands): from 5 s (33 irreducible k-points) to 5 s (414 irreducible k-points) on 4 vCPUs (AMD EPYC), summing to 20 s.", "Together these used 1.9 vCPU-hours."]}}